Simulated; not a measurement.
{"property": "nucleation of a metal on a surface: a small cluster, flat against heaped", "metal": "W", "atoms": 6, "substrate": "monolayer MoTe₂", "series": ["W clusters on monolayer MoTe₂, by the number of atoms", "Clusters of 6 atoms on monolayer MoTe₂, by the metal", "Clusters of 6 W atoms, by the substrate"], "slab": "It's one free-standing layer. Its cell has 48 atoms.", "method": "Plane-wave PAW DFT, with a dipole correction, a 2×2 k-mesh and 0.03 eV of Gaussian smearing, from which the energies are extrapolated to none. r²SCAN+rVV10 (cutoff 450 eV) chose the structures. PBEsol (420 eV) and rev-vdW-DF2 (420 eV) relaxed those again wherever they give a value, with no wider search. Each of these has its own lattice constant. HSE06+D3(BJ) (420 eV) gives single points on r²SCAN+rVV10's structures. In the DFT code each final energy had a search for lower electronic states with collinear spins, which doesn't try every magnetic order. There is no spin–orbit, zero-point or thermal term, and no vibrations were calculated. The free atom is in each method's lowest state, which needn't be the real atom's.", "search": "The learned potentials PET-MAD-S v1.6.0 and PET-OMat-S v1.0.0 (with D3) and a third one relaxed 578 random, grown and altered starts, some of them as deep as the lone adatom, and any that split or came within 4.3 Å of its periodic image was dropped. r²SCAN+rVV10 at 450 eV on a 1×1 k-mesh shifted off Γ began to relax 23 of their low structures, and went on with 5, of which 4 had the full settings. A potential also chose some of the relaxations' steps, but every structure here ends on DFT's own forces (at most 0.06 eV/Å, or 0.08 in the other relaxed methods).", "definitions": "A cluster is heaped if an atom sits on top of others, or stands over 1.2 Å above one and clearly further from the slab, so an upright one counts. Any other is called flat, and can be tilted, puckered or even three-dimensional. Either may be a saddle. One under which a bond of the slab has parted counts apart, as reacted. Reactions, alloying and defects weren't searched for. But for their difference, the energies are of the lower of flat and heaped, and a positive binding is a gain.", "known_errors": "This method missed our own marks against measurements. In r²SCAN+rVV10, dimers' binding on metals had a median error of 47% (0.09 eV; always guessing the measured median gives 34%), too strong in 6 of 14, with the right sign in 10 of 11 changes over 0.1 eV. Lone atoms' binding, nearly all on metals, had a median error of 26% (0.53 eV; always guessing the measured median gives 15%), too strong in 21 of 26, with the right sign in 48 of 62 changes over 0.1 eV. Whether the flat cluster of six is the lower gave the observed wetting in 50 of 59 pairs, and wrongly said 'wets' in 9 and 'does not wet' in 0, while guessing that metals alone are wetted gets 50. No nitride, silica or passivated face was among these. A search of twice the effort from another seed, on 25 random pairs of this sort, ended over 0.1 eV lower for 8 of 129 structures and as much higher for 1 (by at most 1.2 eV, or 11% of that one's binding against free atoms). It found 6 forms that the first hadn't, and missed 3. With a denser mesh (and a metal one layer thicker) or a wider sheet, the binding per atom of 12 clusters of four against free atoms moved by at most 0.09 eV (2%). Heaped less flat moved by at most 0.11 eV (10% of its mean size), but for one case whose new search missed the lowest heap, by 2.0 eV.", "doubts": ["Some of these results are doubtful; see the notes after them."], "energies_eV": {"heaped less flat, for the whole cluster (positive if flat is lower)": {"r²SCAN+rVV10": -2.85, "PBEsol": -3.04, "rev-vdW-DF2": -2.59, "HSE06+D3(BJ)": -2.43}, "binding per atom, against lone adatoms": {"r²SCAN+rVV10": -0.04, "PBEsol": 0.38, "rev-vdW-DF2": 0.23, "HSE06+D3(BJ)": -0.64}, "binding of the last atom, against a lone adatom": {"r²SCAN+rVV10": 1.35, "PBEsol": 1.92, "rev-vdW-DF2": 1.5}, "energy per atom over the bulk metal": {"r²SCAN+rVV10": 3.41, "PBEsol": 3.24, "rev-vdW-DF2": 3.16}, "binding per atom, against free atoms": {"r²SCAN+rVV10": 4.95, "PBEsol": 5.9, "rev-vdW-DF2": 5.57, "HSE06+D3(BJ)": 4.97}, "binding against two clusters, of 4 and 2 atoms": {"r²SCAN+rVV10": 6.5, "PBEsol": 6.58, "rev-vdW-DF2": 6.08, "HSE06+D3(BJ)": 6.15}, "binding against two clusters, of 3 and 3 atoms": {"r²SCAN+rVV10": 7.16, "PBEsol": 7.17, "rev-vdW-DF2": 6.71}}, "agreement_on_the_sign": {"heaped less flat, for the whole cluster (positive if flat is lower)": "all 4 methods agree", "binding per atom, against lone adatoms": "the methods disagree"}, "reacted_over_the_lowest_intact_in_r²SCAN+rVV10_eV": -11.7, "structures_in_r²SCAN+rVV10": {"surface_cell_ang": [[14.16, 0.0], [7.08, 12.26]], "flat": {"shape": "planar", "raised_atoms": 0, "distances_between_neighbours_ang": [2.24, 2.24, 2.44, 2.44, 2.45, 2.47, 2.48, 2.74, 2.74], "each_atom's_nearest_in_the_slab_ang": ["Te 2.65", "Te 2.80", "Te 2.76", "Te 2.76", "Te 2.86", "Te 2.84"], "heights_over_the_clean_slab's_highest_atom_but_H_ang": [2.42, 2.5, 2.6, 2.63, 2.63, 2.64], "largest_move_of_a_slab_atom_but_H_ang": 0.23, "bader_charge_e": 0.82, "atoms'_Hirshfeld_moments_muB": [0.1, -0.7, 0.7, 0.7, -0.7, -0.7], "moment_of_the_cell_muB": 0.0, "highest_filled_and_lowest_empty_level_on_the_mesh_from_the_vacuum_eV": [-4.34, -4.03], "binding_within_the_cluster_lifted_off_and_frozen_eV": 21.25, "binding_of_that_frozen_cluster_to_the_slab_eV": 5.57, "distance_to_its_periodic_image_ang": 9.0, "atoms_from_its_middle_ang": ["W -0.32 0.57 -0.15", "W 0.88 -1.54 -0.07", "W -1.57 -1.86 0.03", "W 2.41 0.40 0.06", "W 1.32 2.36 0.06", "W -2.71 0.07 0.07"], "nearest_slab_atoms_ang": ["Te -0.28 0.54 -2.80", "Te 3.36 0.55 -2.52", "Te -2.07 -2.57 -2.60", "Te 1.46 -2.49 -2.64", "Te -3.78 0.51 -2.52", "Te 1.50 3.54 -2.55"]}, "heaped": {"shape": "three-dimensional", "raised_atoms": 3, "distances_between_neighbours_ang": [2.47, 2.47, 2.47, 2.5, 2.5, 2.51, 2.51, 2.51, 2.51, 2.68, 2.68, 2.7], "each_atom's_nearest_in_the_slab_ang": ["Te 4.38", "Te 2.69, Te 2.87, Te 2.87", "Te 2.68, Te 2.88, Te 2.89", "Te 2.68, Te 2.88, Te 2.89", "Te 4.38", "Te 4.44"], "heights_over_the_clean_slab's_highest_atom_but_H_ang": [3.73, 1.7, 1.73, 1.73, 3.73, 3.75], "largest_move_of_a_slab_atom_but_H_ang": 0.47, "bader_charge_e": 0.96, "atoms'_Hirshfeld_moments_muB": [0.3, 0.3, 0.3, 0.3, 0.3, 0.3], "moment_of_the_cell_muB": 2.0, "highest_filled_and_lowest_empty_level_on_the_mesh_from_the_vacuum_eV": [-3.64, -3.44], "binding_within_the_cluster_lifted_off_and_frozen_eV": 24.35, "binding_of_that_frozen_cluster_to_the_slab_eV": 5.32, "distance_to_its_periodic_image_ang": 11.5, "atoms_from_its_middle_ang": ["W -1.24 0.71 1.00", "W -1.33 -0.76 -1.03", "W 0.00 1.56 -1.00", "W 1.35 -0.78 -1.00", "W -0.01 -1.43 1.00", "W 1.22 0.71 1.02"], "nearest_slab_atoms_ang": ["Te 0.05 0.03 -3.20", "Te -3.54 0.00 -2.68", "Te -1.77 -3.06 -2.68", "Te 3.54 -0.01 -2.71", "Te 1.76 3.07 -2.71", "Te -1.81 3.09 -2.63", "Te 1.77 -3.12 -2.63"]}, "reacted": {"shape": "three-dimensional", "distances_between_neighbours_ang": [2.61, 2.84, 2.91, 2.93, 2.95, 2.98, 2.99, 3.01, 3.08], "each_atom's_nearest_in_the_slab_ang": ["Te 2.72, Te 2.77, Mo 2.84, Te 2.86, Te 2.91, Mo 2.99", "Mo 2.34, Te 2.67, Te 2.68, Te 2.68", "Te 2.73, Te 2.77, Te 2.83, Mo 2.85, Te 2.95, Mo 2.96", "Mo 2.64, Mo 2.67, Te 2.79, Te 2.80, Te 2.88, Te 2.88", "Mo 2.60, Mo 2.78, Te 2.79, Te 2.81, Te 2.81, Te 2.94", "Mo 2.55, Mo 2.55, Te 2.64, Te 2.67, Te 2.70, Te 2.72"], "heights_over_the_clean_slab's_highest_atom_but_H_ang": [-2.93, -3.51, -2.95, -2.22, -2.28, -2.77], "slab_bonds_parted": {"Mo–Te": 13}, "largest_move_of_a_slab_atom_but_H_ang": 1.88, "bader_charge_e": 2.73, "atoms'_Hirshfeld_moments_muB": [0.0, 0.0, 0.0, 0.0, 0.0, 0.0], "moment_of_the_cell_muB": 0.3, "work_function_eV": 4.47, "distance_to_its_periodic_image_ang": 8.3, "atoms_from_its_middle_ang": ["W -1.30 -0.85 -0.16", "W 0.03 1.67 -0.73", "W 1.31 -0.80 -0.17", "W -2.77 1.65 0.56", "W 2.71 1.79 0.50", "W 0.01 -3.47 0.01"], "nearest_slab_atoms_ang": ["Mo -0.01 1.63 1.61", "Mo -2.24 -3.35 1.20", "Mo 2.27 -3.25 1.18", "Mo 1.45 4.06 0.58", "Te 0.02 -2.10 -2.25", "Mo -1.32 3.86 0.61", "Mo -3.73 -0.72 1.32", "Te 0.00 -1.95 2.20", "Te 0.00 4.12 -1.81", "Te -2.16 0.89 -2.06", "Te 2.20 0.90 -2.12", "Te 1.82 -5.30 -0.82", "Te -1.81 -5.27 -0.87", "Mo 3.74 -0.65 1.32", "Te 3.76 3.93 -0.95", "Te -2.05 0.69 3.09", "Te 2.10 0.77 3.04", "Te 3.64 -2.22 -0.89", "Te -3.65 -2.34 -0.86", "Te -5.25 0.72 -0.56", "Te -3.62 3.99 -0.88", "Te 3.47 3.69 2.60", "Te -3.33 3.74 2.56", "Te 5.28 0.73 -0.55", "Mo -5.43 2.96 1.02", "Mo 5.52 2.95 1.02", "Mo -0.04 -6.47 0.96"]}}, "states_in_HSE06+D3(BJ)": {"flat": {"moment_of_the_cell_muB": 0.0, "highest_filled_and_lowest_empty_level_on_the_mesh_from_the_vacuum_eV": [-4.58, -3.8]}, "heaped": {"moment_of_the_cell_muB": 2.0, "highest_filled_and_lowest_empty_level_on_the_mesh_from_the_vacuum_eV": [-3.64, -3.25]}, "clean slab": {"band_edges_from_the_vacuum_on_a_3x3_mesh_through_Gamma_eV": [-5.21, -3.7]}, "D3's_part_of_heaped_less_flat_which_can_jump_with_coordination_eV": 0.57}, "lone_adatom": {"binding_against_the_free_atom_eV": {"r²SCAN+rVV10": 4.99, "PBEsol": 5.53, "rev-vdW-DF2": 5.34, "HSE06+D3(BJ)": 5.61}, "in_r²SCAN+rVV10": {"each_atom's_nearest_in_the_slab_ang": ["Mo 2.50, Mo 2.54, Mo 2.54, Te 2.72, Te 2.72, Te 2.72"], "heights_over_the_clean_slab's_highest_atom_but_H_ang": [-1.79], "largest_move_of_a_slab_atom_but_H_ang": 0.54, "bader_charge_e": 0.54, "atoms'_Hirshfeld_moments_muB": [0.2], "moment_of_the_cell_muB": 2.0, "highest_filled_and_lowest_empty_level_on_the_mesh_from_the_vacuum_eV": [-4.12, -3.98]}}, "free_atom's_unpaired_electrons": {"r²SCAN+rVV10": 6.0, "PBEsol": 6.0, "rev-vdW-DF2": 6.0, "HSE06+D3(BJ)": 6.0}, "bulk_metal_cohesive_energy_eV": {"r²SCAN+rVV10": 8.35, "PBEsol": 9.14, "rev-vdW-DF2": 8.73}, "clean_slab_in_r²SCAN+rVV10": {"band_edges_from_the_vacuum_on_a_3x3_mesh_through_Gamma_eV": [-5.07, -3.9]}, "other_runs": "Those of the lone adatom, the clean slab and the other references are in this pair's record of two atoms, and each smaller cluster's in its own.", "notes_on_the_results": {"doubts": ["The lone adatom lies 1.8 Å below the slab's highest atom but H, and so in the surface or a hollow of it.", "In r²SCAN+rVV10 the lone adatom has sunk into the surface, while 6 of the 6 atoms of the cluster that the energies use lie over 1.5 Å higher. So its bindings against lone adatoms include the cost of bringing those up, and don't say how atoms bind when they meet on top of the surface.", "With 1, 2, 3, 4, 5 and 6 W a reacted structure lies lower in r²SCAN+rVV10, so the intact ones that the energies use are only metastable.", "The program questioned the state or energy of the flat cluster of 5 in r²SCAN+rVV10 (unconfirmed_state), the flat cluster in HSE06+D3(BJ) (unconfirmed_state) and the heaped cluster in r²SCAN+rVV10 (unconfirmed_state)."]}, "run_times": ["relaxations with a learned potential, and not DFT, 5 runs (54 atoms): 2 to 20 s each on one shared H100.", "search for a cluster's structures on the learned potential PET-MAD-S v1.6.0 (54 atoms): 307 s on 8 vCPUs (AMD EPYC).", "search for a cluster's structures on the learned potential PET-OMat-S v1.0.0 (54 atoms): 250 s on 8 vCPUs (Intel Xeon).", "r²SCAN+rVV10 points of a first look at a cluster, in the DFT code, 13 runs (54 atoms): 419 to 1,487 s each on 8 vCPUs (AMD EPYC, AMD EPYC 9755, Intel Xeon).", "r²SCAN+rVV10 points of a first look at a cluster (first steps chosen on PET-MAD-S v1.6.0, corrected to them), in the DFT code, 5 runs (54 atoms): 400 to 1,249 s each on 8 vCPUs (AMD EPYC, AMD EPYC 9755).", "r²SCAN+rVV10 points of a first look at a cluster (first steps chosen on PET-OMat-S v1.0.0, corrected to them), in the DFT code, 3 runs (54 atoms): 1,120 to 2,064 s each on 8 vCPUs (Intel Xeon).", "r²SCAN+rVV10 points that relax a cluster, in the DFT code (54 atoms): 362 s on 8 vCPUs (AMD EPYC 9755).", "r²SCAN+rVV10 points that relax a cluster (first steps chosen on PET-OMat-S v1.0.0, corrected to them), in the DFT code, 2 runs (54 atoms): 323 to 402 s each on 8 vCPUs (AMD EPYC 9755).", "r²SCAN+rVV10 points that relax a cluster, with the search for lower states, in the DFT code (54 atoms): 5,533 s on 16 vCPUs (AMD EPYC 9755).", "r²SCAN+rVV10 points that relax a cluster, with the search for lower states (first steps chosen on PET-OMat-S v1.0.0, corrected to them), in the DFT code, 2 runs (54 atoms): 471 to 4,640 s each on 16 vCPUs (AMD EPYC, Intel Xeon).", "search for a cluster's structures at the lone adatom's depth, on the learned potential PET-MAD-S v1.6.0, 2 runs (54 atoms): 131 to 150 s each on 16 vCPUs (AMD EPYC, Intel Xeon).", "search for a cluster's structures at the lone adatom's depth, on the learned potential PET-OMat-S v1.0.0, 2 runs (54 atoms): 101 to 129 s each on 16 vCPUs (AMD EPYC).", "r²SCAN+rVV10 points of a first look at a cluster (first steps chosen on PET-MAD-S v1.6.0, corrected to them), in the DFT code (54 atoms): 26 s on one H100.", "r²SCAN+rVV10 points of a first look at a cluster (first steps chosen on PET-OMat-S v1.0.0, corrected to them), in the DFT code (54 atoms): 25 s on one H100.", "r²SCAN+rVV10 points that relax a cluster (first steps chosen on PET-OMat-S v1.0.0, corrected to them), in the DFT code (54 atoms): 33 s on one H100.", "r²SCAN+rVV10 points that relax a cluster (first steps chosen on PET-MAD-S v1.6.0, corrected to them), in the DFT code (54 atoms): 89 s on one H100.", "r²SCAN+rVV10 points that relax a cluster, with the search for lower states (first steps chosen on PET-OMat-S v1.0.0, corrected to them), in the DFT code (54 atoms): 45 s on one H100.", "PBEsol points that relax a cluster, with the search for lower states, in the DFT code (54 atoms): 462 s on 16 vCPUs (Intel Xeon 6975P-C).", "rev-vdW-DF2 points that relax a cluster, with the search for lower states, in the DFT code (54 atoms): 474 s on 16 vCPUs (AMD EPYC).", "HSE06+D3(BJ) single point of a cluster on its slab, with the search for lower states, in the DFT code, 2 runs (54 atoms): 6,087 to 6,302 s each on 32 vCPUs (AMD EPYC 9755).", "r²SCAN+rVV10 single points of a cluster lifted off its slab, with the search for lower states, in the DFT code, 2 runs (6 atoms): 164 to 278 s each on 8 vCPUs (AMD EPYC, AMD EPYC 9755).", "PBEsol points that relax a cluster, with the search for lower states (first steps chosen on PET-OMat-S v1.0.0, corrected to them), in the DFT code (54 atoms): 787 s on 16 vCPUs (Intel Xeon 6975P-C).", "rev-vdW-DF2 points that relax a cluster, with the search for lower states (first steps chosen on PET-OMat-S v1.0.0, corrected to them), in the DFT code (54 atoms): 1,075 s on 16 vCPUs (Intel Xeon)."]}